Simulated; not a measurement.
{"material": "C2 Ni₅Ge₃(100) on R-3m KDyS₂(0001)", "family": "metals on semiconductors and insulators", "design": {"substrate": "KDyS2", "film": "Ni5Ge3", "fit": 1}, "method": "One abrupt interface between two stoichiometric slabs in vacuum, at 0 K, with the film strained to the substrate. Indices are on the axes of each space group's standard setting. Each crystal was relaxed beforehand in r²SCAN+rVV10 in VASP. The learned potential PET-MAD ranked its faces and endings, and with D3 chose the arrangement, and but for magnetic metals and some other magnets set the film's thinning and inner displacements and each slab's far face, which DFT holds as they are. r²SCAN+rVV10 in our DFT code (PAW, 480 eV, dipole correction) relaxed up to 6 Å on each side of the interface, and the same atoms of each slab alone, for up to three pairs of endings. The values are those of the pair with the highest work of separation less the cost of its two cuts, which is the potential's less what the bare slabs gain in DFT. Band edges are those of the unstrained bulk crystals in HSE06, plus any spin–orbit shift from r²SCAN in VASP, lined up by the atoms' potentials in each slab's middle, and followed to the interface along any field there.", "check_against_measurements": {"summary": "The barriers were compared with published measurements on 249 pairs, whatever face was measured and with a pair's two barriers related by its measured gap, and were 0.45 eV off for electrons and 0.53 for holes (root mean square), with the largest misses on wide gaps. Their differences between two substrates under one metal beat predicting none, though for electrons only narrowly without the gaps of over 5 eV, but those between two metals on one substrate didn't: they were 0.44 eV off against 0.38, though 70% of those measured at 0.2 eV or more had the right sign. The works were compared with those of 62 pairs, mostly from liquid drops on ceramics or glass and then raised by 28% (the median by which the solid metals' calculated surface energies exceed their liquids' measured surface tensions), and were 0.76 J/m² too high on average, most of all on nitrides, SiC and diamond, and their differences were worse than predicting none (1.04 against 0.54 J/m²). The dipole is unchecked. Where two metals' barriers were calculated to differ by 0.65 eV or more, the measured difference was typically a third of that, so a ranking of metals is the calculation's, and may not hold in real contacts. The 25 electron barriers that were calculated at 0.6 eV or less, with 1.5 eV or more for holes, were 0.5 eV too low on average. About a fifth of the library was added after this comparison: most of its magnets, ordered alloys and semimetals, every crystal of over 24 atoms, and those with Pr, Nd or a noble gas. Eleven electron barriers with those metals, seven of them Cr's, were then 0.77 eV off, or 0.43 without Cr on BN, which was 2.2 eV too low. Three more were stopped unfinished.", "properties": {"electron barrier": {"bar": "missed, with an error in a change of substrate of 0.63 eV, against a bar of 0.40 and 1.31 for predicting no change", "least_change_taken_as_resolved": "0.65 eV"}, "hole barrier": {"bar": "missed, with an error in a change of substrate of 0.80 eV, against a bar of 0.40 and 1.71 for predicting no change", "least_change_taken_as_resolved": "0.8 eV"}}, "failed": {"a barrier's change between two metals on one substrate": "an error of 0.44 eV, against a bar of 0.40 and 0.38 for predicting no change", "work of separation": "an error in a change of 1.04 J/m², against a bar of 0.45 and 0.54 for predicting no change"}}, "known_limit": "Against measurements of liquid metals on crystals with a gap, this method's works of separation did worse than predicting no change. They are those of ideal, clean faces, and can be many times the measured ones, above all on diamond, SiC and nitrides. Where our DFT code holds a lanthanide's 4f shell in the core, it uses pslibrary's PAW files with an added f projector. That projector was set by agreement with VASP, so a repeat in VASP isn't wholly independent.", "warnings": ["The 4f electrons of Dy are held in the core, as for a trivalent atom, by pslibrary's PAW files with an added f projector that was set by agreement with VASP.", "Nothing tests how far the two crystals would react in time, or whether this interface could be grown. Other faces, endings or oxygen contents can give very different values."], "caution": "Some of these results are doubtful; see the notes after them.", "substrate": {"formula": "KDyS2", "space_group": "R-3m", "lattice_lengths_A": [4.018, 4.018, 21.822], "face": "(0001)", "cells_in_the_ending": 2, "outer_planes_before_relaxing": "K, S₂ at 2.2 Å", "on_the_relaxed_bare_face": "each element's outermost atom lies at a depth of 0.0 Å for K, 1.8 Å for S and 3.3 Å for Dy", "hse06_gap_eV": 3.16, "r2scan_rvv10_gap_without_spin_orbit_coupling_eV": 2.63, "spin_orbit_coupling_included": true, "bare_ionisation_energy_eV": 2.36, "bare_electron_affinity_eV": -0.8}, "film": {"formula": "Ni5Ge3", "space_group": "C2", "lattice_lengths_A": [10.693, 6.659, 6.286], "face": "(100)", "cells_in_the_ending": 1, "outer_planes_before_relaxing": "Ge, Ni₂ at 0.7 Å, Ni₂Ge₂ at 1.5 Å, Ni₂ at 2.3 Å (the cut goes through a plane of Ge₂, and leaves it partly filled, with Ge)", "on_the_relaxed_bare_face": "each element's outermost atom lies at a depth of 0.0 Å for Ge and 0.7 Å for Ni", "note": "The lattice lengths are the unstrained crystal's, and the bare levels the strained film's.", "bare_work_function_eV": 4.84}, "fit": "2 cells of Ni₅Ge₃(100) on 6 of KDyS₂(0001), with [010] along [1-100], in 83.9 Å² and 168 atoms; the film is strained by +4.5% and −4.1% in the plane and +0.4% along its normal", "values": {"electron_barrier_eV": 2.88, "hole_barrier_eV": 0.28, "work_of_separation_J_per_m2": 0.41, "shortest_distance_across_A": 3.13, "interface_dipole_eV": 2.76}, "standard_errors": {"electron_barrier_eV": 0.2, "hole_barrier_eV": 0.2, "interface_dipole_eV": 0.2}, "definitions": {"electron_barrier_eV": "The substrate's conduction edge less the Fermi level.", "hole_barrier_eV": "The Fermi level less the substrate's valence edge.", "work_of_separation_J_per_m2": "The energy to part the interface into two relaxed slabs, with the film still strained.", "shortest_distance_across_A": "The shortest distance between an atom of the substrate and one of the film.", "interface_dipole_eV": "How far joining raises the film's levels against the substrate's, from where a common vacuum level puts them.", "standard_errors": "Rough allowances for tied endings, a field in a slab, charge in r²SCAN's bands or a semimetal's gap on the k-mesh. They aren't statistical, and leave out the method's own error."}, "search": ["the learned potential PET-MAD, with D3's dispersion, relaxed 48 placings of 3 pairs of endings, and has a work of separation of 0.62 J/m² for this one", "KDyS₂(0001) is made neutral by a partly filled outer plane, and ends, before relaxing and in 2 cells of its face, in K, S₂ at 2.2 Å", "Ni₅Ge₃ ends, before relaxing and in one cell of its face, in Ge, Ni₂ at 0.7 Å, Ni₂Ge₂ at 1.5 Å, Ni₂ at 2.3 Å (the cut goes through a plane of Ge₂, and leaves it partly filled, with Ge)", "Ni₅Ge₃ is chiral, and the search may have laid it in either hand", "the potential has no spin, and was given Y in place of Dy"], "other_endings": ["in the same DFT with Ni₅Ge₃ ending in Ge₂, Ni₂ at 0.7 Å, Ni₂Ge₂ at 1.5 Å, Ni₂ at 2.3 Å, which ranks 0.05 J/m² behind: electron barrier 2.85 eV, hole barrier 0.32 eV, dipole +2.82 eV and work of separation 0.45 J/m², with a bare work function of 4.86 eV for Ni₅Ge₃ and Ni–K nearest across (its joined cell's furthest atom, of Ni, moved 0.54 Å; less sure, for charge in r²SCAN's own bands)", "in the same DFT with Ni₅Ge₃ ending in Ni₂, Ni₂Ge₂ at 0.8 Å, Ni₂ at 1.6 Å, Ni₂Ge₂ at 2.4 Å, which ranks 0.09 J/m² behind: electron barrier 2.89 eV, hole barrier 0.27 eV, dipole +2.76 eV and work of separation 0.42 J/m², with a bare work function of 4.85 eV for Ni₅Ge₃ and Ni–K nearest across (its joined cell's furthest atom, of Ni, moved 0.44 Å; less sure, for charge in r²SCAN's own bands)"], "bonding": "shortest distance across 3.13 Å (Ni–K, the film's atom first); contacts within 1.17 times their covalent radii and 0.7 Å of both atoms' shortest: Ni–K 4.8 per nm² at 3.13–3.73 Å, Ge–K 3.6 per nm² at 3.27–3.50 Å", "structure": {"cell_A": [[-6.028, -3.48, 0.0], [6.028, -10.44, 0.0], [0.0, 0.0, 50.4]], "symbols": "K S S Dy Dy S S K K S S Dy Dy S S K K S S Dy Dy S S K K S S Dy Dy S S K K S S Dy Dy S S K K S S Dy Dy S S K K S S Dy Dy S S K K S S Dy Dy S S K K S S Dy Dy S S K Ge Ni Ni Ge Ge Ni Ni Ni Ni Ni Ni Ge Ge Ni Ni Ge Ge Ni Ni Ge Ge Ni Ni Ni Ni Ni Ni Ge Ge Ni Ni Ge Ge Ni Ni Ge Ge Ni Ni Ni Ni Ni Ni Ge Ge Ni Ni Ge Ge Ni Ni Ge Ge Ni Ni Ni Ni Ni Ni Ge Ge Ni Ni Ge Ge Ni Ni Ge Ge Ni Ni Ni Ni Ni Ni Ge Ge Ni Ni Ge Ge Ni Ni Ge Ge Ni Ni Ni Ni Ni Ni Ge Ge Ni Ni Ge", "substrate_atoms": 72, "positions_from_the_learned_potential_A": [[-0.03, -6.98, 6.91], [-2.01, -8.12, 8.79], [-0.01, -4.64, 8.75], [2.02, -5.79, 10.23], [-2.03, -5.81, 10.28], [0.01, -6.95, 11.75], [1.99, -3.49, 11.75], [0.0, -4.64, 13.88], [-2.01, -8.12, 13.88], [-2.01, -5.8, 16.03], [2.01, -5.8, 16.03], [2.01, -3.48, 17.52], [0.0, -6.96, 17.52], [0.0, -4.64, 19.0], [-2.01, -8.12, 19.0], [2.01, -5.8, 21.15], [-2.01, -5.8, 21.15], [0.0, -6.96, 23.21], [-4.01, -6.94, 23.21], [-2.01, -8.12, 24.75], [0.01, -4.62, 24.72], [2.03, -5.78, 26.15], [-1.99, -5.81, 26.18], [0.11, -6.87, 28.12], [-2.04, -3.5, 6.91], [-4.01, -4.64, 8.79], [4.01, -11.6, 8.75], [0.01, -2.31, 10.23], [1.99, -12.77, 10.28], [-1.99, -3.47, 11.75], [6.01, -10.45, 11.75], [-2.01, -1.16, 13.88], [-4.02, -4.64, 13.88], [-4.02, -2.32, 16.03], [-0.0, -2.32, 16.03], [-0.0, -0.0, 17.52], [-2.01, -3.48, 17.52], [-2.01, -1.16, 19.0], [-4.02, -4.64, 19.0], [0.0, -2.32, 21.15], [-4.02, -2.32, 21.15], [-2.03, -3.48, 23.23], [0.0, -13.91, 23.24], [-4.04, -4.65, 24.79], [4.02, -11.6, 24.77], [-0.02, -2.34, 26.2], [2.01, -12.76, 26.23], [-2.06, -3.59, 28.2], [1.98, -10.46, 6.91], [0.0, -11.6, 8.79], [2.0, -8.12, 8.75], [4.03, -9.27, 10.23], [-0.02, -9.29, 10.28], [2.02, -10.43, 11.75], [4.0, -6.97, 11.75], [2.01, -8.12, 13.88], [0.0, -11.6, 13.88], [0.0, -9.28, 16.03], [4.02, -9.28, 16.03], [4.02, -6.96, 17.52], [2.01, -10.44, 17.52], [2.01, -8.12, 19.0], [0.0, -11.6, 19.0], [4.02, -9.28, 21.15], [0.0, -9.28, 21.15], [1.99, -10.46, 23.23], [-1.99, -10.44, 23.22], [-0.03, -11.61, 24.8], [2.03, -8.12, 24.74], [3.99, -9.28, 26.22], [0.0, -9.26, 26.2], [1.92, -10.4, 28.26], [1.82, -7.15, 43.49], [1.94, -4.74, 42.79], [0.26, -8.82, 42.71], [-1.81, -7.78, 42.42], [-4.23, -5.89, 42.24], [0.05, -6.34, 42.3], [-0.25, -3.73, 42.21], [2.6, -6.5, 41.32], [-2.01, -5.47, 41.38], [-1.02, -9.38, 40.63], [-3.15, -7.61, 40.49], [1.19, -8.28, 40.56], [0.67, -5.14, 40.49], [3.65, -8.08, 39.83], [-0.71, -6.96, 39.82], [-2.71, -5.8, 39.11], [3.36, -5.89, 39.02], [0.26, -8.77, 38.42], [1.49, -4.59, 38.34], [2.55, -8.59, 37.71], [0.16, -6.48, 37.66], [-1.41, -10.83, 37.56], [-1.94, -7.68, 37.56], [-1.97, -5.26, 36.81], [2.54, -6.12, 36.79], [0.48, -4.84, 36.04], [1.03, -8.07, 36.03], [-3.47, -7.12, 35.91], [-1.08, -9.23, 35.91], [-1.17, -6.94, 35.2], [3.63, -7.62, 35.24], [1.73, -6.35, 34.57], [-1.28, -4.7, 34.5], [1.52, -4.14, 33.78], [-0.23, -8.72, 33.72], [-2.16, -7.43, 33.07], [-1.59, -10.56, 33.06], [0.06, -6.27, 33.0], [2.26, -8.13, 33.13], [2.47, -5.74, 32.24], [-1.97, -5.03, 32.23], [-0.98, -9.41, 31.21], [-3.72, -6.79, 31.34], [0.87, -7.93, 31.27], [0.24, -4.62, 31.32], [3.14, -7.51, 30.79], [-1.22, -6.92, 30.96], [-2.75, -8.57, 30.06], [-1.2, -1.93, 43.49], [4.95, -9.96, 42.79], [-2.76, -3.6, 42.71], [1.2, -13.0, 42.42], [-1.22, -11.11, 42.24], [3.06, -11.56, 42.3], [2.77, -8.95, 42.21], [-0.41, -1.28, 41.32], [1.01, -10.69, 41.38], [-4.03, -4.16, 40.63], [-0.13, -12.83, 40.49], [-1.82, -3.06, 40.56], [3.68, -10.36, 40.49], [0.64, -2.86, 39.83], [2.3, -12.18, 39.82], [0.3, -11.02, 39.11], [0.35, -0.67, 39.02], [-2.75, -3.55, 38.42], [4.51, -9.81, 38.34], [-0.47, -3.37, 37.71], [3.17, -11.7, 37.66], [-4.42, -5.61, 37.56], [1.07, -12.9, 37.56], [1.04, -10.48, 36.81], [-0.47, -0.9, 36.79], [3.49, -10.06, 36.04], [-1.98, -2.85, 36.03], [-0.46, -12.34, 35.91], [-4.09, -4.01, 35.91], [1.84, -12.16, 35.2], [0.61, -2.4, 35.24], [-1.27, -1.13, 34.57], [1.73, -9.92, 34.5], [4.52, -9.36, 33.77], [-3.23, -3.5, 33.74], [0.85, -12.65, 33.09], [-4.58, -5.35, 33.08], [3.07, -11.5, 33.03], [-0.72, -2.93, 33.13], [-0.54, -0.52, 32.25], [1.05, -10.25, 32.22], [-4.0, -4.19, 31.24], [-0.67, -11.99, 31.35], [-2.15, -2.67, 31.32], [3.31, -9.81, 31.42], [0.13, -2.28, 30.79], [1.8, -12.17, 30.97], [-5.76, -3.35, 30.05]], "relaxed_positions_A": [[-0.03, -6.98, 6.91], [-2.01, -8.12, 8.79], [-0.01, -4.64, 8.75], [2.02, -5.79, 10.23], [-2.03, -5.81, 10.28], [0.01, -6.95, 11.75], [1.99, -3.49, 11.75], [0.0, -4.64, 13.88], [-2.01, -8.12, 13.88], [-2.01, -5.8, 16.03], [2.01, -5.8, 16.03], [2.01, -3.48, 17.52], [0.0, -6.96, 17.52], [0.0, -4.64, 19.0], [-2.01, -8.12, 19.0], [2.01, -5.8, 21.15], [-2.01, -5.8, 21.15], [0.01, -6.95, 23.27], [-4.02, -6.94, 23.28], [-2.01, -8.12, 24.77], [0.01, -4.62, 24.76], [2.04, -5.78, 26.21], [-1.99, -5.81, 26.21], [0.09, -6.89, 28.11], [-2.04, -3.5, 6.91], [-4.01, -4.64, 8.79], [4.01, -11.6, 8.75], [0.01, -2.31, 10.23], [1.99, -12.77, 10.28], [-1.99, -3.47, 11.75], [6.01, -10.45, 11.75], [-2.01, -1.16, 13.88], [-4.02, -4.64, 13.88], [-4.02, -2.32, 16.03], [0.0, -2.32, 16.03], [0.0, 0.0, 17.52], [-2.01, -3.48, 17.52], [-2.01, -1.16, 19.0], [-4.02, -4.64, 19.0], [0.0, -2.32, 21.15], [-4.02, -2.32, 21.15], [-2.03, -3.48, 23.3], [-0.0, -13.92, 23.31], [-4.05, -4.65, 24.82], [4.02, -11.59, 24.81], [-0.01, -2.34, 26.27], [2.0, -12.76, 26.27], [-2.08, -3.61, 28.19], [1.98, -10.46, 6.91], [0.0, -11.6, 8.79], [2.0, -8.12, 8.75], [4.03, -9.27, 10.23], [-0.02, -9.29, 10.28], [2.02, -10.43, 11.75], [4.0, -6.97, 11.75], [2.01, -8.12, 13.88], [0.0, -11.6, 13.88], [0.0, -9.28, 16.03], [4.02, -9.28, 16.03], [4.02, -6.96, 17.52], [2.01, -10.44, 17.52], [2.01, -8.12, 19.0], [0.0, -11.6, 19.0], [4.02, -9.28, 21.15], [0.0, -9.28, 21.15], [2.0, -10.46, 23.3], [-2.0, -10.44, 23.28], [-0.03, -11.61, 24.82], [2.03, -8.12, 24.76], [4.0, -9.28, 26.26], [-0.0, -9.26, 26.22], [1.91, -10.41, 28.21], [1.85, -7.17, 43.5], [1.97, -4.76, 42.8], [0.29, -8.84, 42.72], [-1.78, -7.8, 42.43], [-4.2, -5.91, 42.25], [0.08, -6.36, 42.31], [-0.22, -3.75, 42.22], [2.63, -6.52, 41.33], [-1.98, -5.49, 41.39], [-0.99, -9.4, 40.64], [-3.12, -7.63, 40.5], [1.22, -8.3, 40.57], [0.7, -5.16, 40.5], [3.68, -8.1, 39.84], [-0.68, -6.98, 39.83], [-2.68, -5.83, 39.12], [3.39, -5.91, 39.03], [0.29, -8.79, 38.43], [1.52, -4.61, 38.35], [2.58, -8.61, 37.72], [0.19, -6.5, 37.67], [-1.38, -10.86, 37.57], [-1.91, -7.7, 37.57], [-1.94, -5.28, 36.82], [2.57, -6.14, 36.8], [0.51, -4.86, 36.05], [1.06, -8.09, 36.04], [-3.44, -7.14, 35.92], [-1.05, -9.25, 35.92], [-1.14, -6.94, 35.2], [3.64, -7.64, 35.25], [1.72, -6.38, 34.57], [-1.22, -4.69, 34.49], [1.51, -4.17, 33.78], [-0.17, -8.71, 33.77], [-2.14, -7.45, 33.07], [-1.52, -10.56, 33.11], [0.07, -6.28, 32.96], [2.31, -8.13, 33.1], [2.5, -5.76, 32.25], [-1.98, -5.04, 32.25], [-1.02, -9.38, 31.25], [-3.75, -6.82, 31.41], [0.83, -7.94, 31.27], [0.22, -4.61, 31.29], [3.11, -7.5, 30.78], [-1.26, -6.93, 30.93], [-2.8, -8.58, 30.02], [-1.17, -1.95, 43.5], [4.98, -9.98, 42.8], [-2.73, -3.62, 42.72], [1.23, -13.02, 42.43], [-1.19, -11.13, 42.25], [3.09, -11.58, 42.31], [2.8, -8.97, 42.22], [-0.38, -1.3, 41.33], [1.04, -10.71, 41.39], [-4.0, -4.18, 40.64], [-0.1, -12.85, 40.5], [-1.79, -3.08, 40.57], [3.71, -10.38, 40.5], [0.67, -2.88, 39.84], [2.33, -12.2, 39.83], [0.33, -11.05, 39.12], [0.38, -0.69, 39.03], [-2.72, -3.57, 38.43], [4.54, -9.83, 38.35], [-0.43, -3.39, 37.72], [3.2, -11.72, 37.67], [-4.39, -5.64, 37.57], [1.1, -12.92, 37.57], [1.07, -10.5, 36.82], [-0.44, -0.92, 36.8], [3.52, -10.08, 36.05], [-1.95, -2.87, 36.04], [-0.43, -12.36, 35.92], [-4.06, -4.03, 35.92], [1.87, -12.17, 35.21], [0.62, -2.43, 35.26], [-1.28, -1.16, 34.57], [1.78, -9.91, 34.5], [4.52, -9.38, 33.78], [-3.17, -3.48, 33.79], [0.88, -12.69, 33.06], [-4.52, -5.35, 33.13], [3.07, -11.5, 33.01], [-0.67, -2.92, 33.09], [-0.53, -0.54, 32.24], [1.04, -10.25, 32.24], [-4.04, -4.12, 31.31], [-0.71, -12.02, 31.4], [-2.17, -2.67, 31.31], [3.28, -9.81, 31.37], [0.11, -2.26, 30.76], [1.79, -12.13, 30.93], [-5.78, -3.34, 30.01]], "largest_force_eV_per_A": 0.035}, "notes_on_the_results": {"warnings": ["KDyS₂'s bare levels, and so the dipole, are those of its partly filled plane, and may be far from a real surface's. So may the line-up, where the crystals hardly bond.", "The Fermi level has reached r²SCAN's own valence band, whose carriers hold it back, so the barriers are less sure. The edges are read just behind the relaxed atoms."]}, "run_times": ["structure search with the learned potential PET-MAD and D3 (168 atoms): 419 s on 16 vCPUs (AMD EPYC).", "r²SCAN+rVV10 potentials and edges of a bulk crystal in our DFT code (4 atoms): 7 s on 16 vCPUs (AMD EPYC).", "HSE06 band edges of a bulk crystal in our DFT code (4 atoms): 57 s on 16 vCPUs (AMD EPYC).", "r²SCAN+rVV10 relaxation of a slab in our DFT code, 7 runs (72 to 168 atoms): 53 to 1,415 s each on 16 vCPUs (Intel Xeon).", "r²SCAN+rVV10 single point of a slab in our DFT code, 3 runs (168 atoms): 479 to 1,027 s each on 60 vCPUs (AMD EPYC, Intel Xeon).", "r²SCAN+rVV10 single point of a slab in our DFT code, 4 runs (72 to 96 atoms): 87 to 470 s each on 16 vCPUs (Intel Xeon)."]}